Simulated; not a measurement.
{"formula": "LaBi6O4(PO4)4", "space_group": "P-1", "property": "a calculation that gave no result", "of": {"calculation": "a fit to the energies of spin orders", "settings": {"transition": "Curie"}}, "method": {"name": "a fit to the energies of spin orders, for the crystal as relaxed in r²SCAN", "program": "The DFT code for the ground state"}, "notes": ["The remaining notes are on the crystal's structure and ground state.", "With spin–orbit coupling a gap in r²SCAN is usually too narrow, so it needn't be nearer the real one than the gap without.", "r²SCAN can choose the wrong magnetic order, or give one to a crystal that really has none."], "caution": "The crystal's structure or ground state is in some doubt; see the notes after the results.", "structure": {"cell": {"a": 6.983, "b": 7.673, "c": 9.196, "alpha": 106.37, "beta": 95.29, "gamma": 110.69}, "sites": [["La", "1a", 0, 0, 0], ["Bi", "2i", 0.172, 0.6916, 0.6585], ["Bi", "2i", 0.3421, 0.1337, 0.5102], ["Bi", "2i", 0.443, 0.804, 0.0865], ["P", "2i", 0.0458, 0.2681, 0.7513], ["P", "2i", 0.3517, 0.396, 0.2583], ["O", "2i", 0.0679, 0.8102, 0.4214], ["O", "2i", 0.1065, 0.8147, 0.1498], ["O", "2i", 0.1375, 0.2548, 0.2762], ["O", "2i", 0.139, 0.4959, 0.8121], ["O", "2i", 0.2156, 0.1826, 0.7583], ["O", "2i", 0.3056, 0.9199, 0.9173], ["O", "2i", 0.3479, 0.3154, 0.0842], ["O", "2i", 0.3668, 0.6092, 0.3085], ["O", "2i", 0.463, 0.985, 0.6413], ["O", "2i", 0.4701, 0.6193, 0.6413]], "relaxed_in": "r²SCAN", "starting_structure": "a guess, made by putting other elements into another crystal's structure, and relaxing or resizing it with learned potentials"}, "ground_state": {"method": "r²SCAN", "program": "dft", "energy_above_hull_meV_per_atom": 27, "magnetic_order": "ferromagnetic", "kind_of_order_is_decided_in_this_method": false}, "notes_on_the_results": {"notes": ["The calculation in r²SCAN gave no ordering temperature. The couplings were to be fitted to the energies of collinear orders. 15 runs were made, in cells of up to 62 atoms, of which 10 are left out, for moments that changed their sizes or directions. The k-meshes have 24 to 60 points. That leaves too few to fix the couplings, so there are no values. Spins that turn over or change size with their order don't follow a Heisenberg model.", "The remaining notes are on the crystal's structure and ground state.", "The magnetic order is undecided, since no order with opposed spins was tried.", "Where a spin is spread over several atoms, as here, the gap in r²SCAN was typically about half of HSE06's in our tests."]}, "run_times": {"this_calculation": ["r²SCAN single point, 19 runs (spin-polarised): from 28 s to 75 s (both of those: 62 atoms, 24 k-points) on 16 vCPUs (AMD EPYC), summing to 13 min."]}}